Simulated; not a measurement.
{"material": "Im-3m W(110) on P6₁ In₂Se₃(10-10)", "family": "metals on semiconductors and insulators", "design": {"substrate": "In2Se3", "film": "W", "fit": 1}, "method": "One abrupt interface between two stoichiometric slabs in vacuum, at 0 K, with the film strained to the substrate. Indices are on the axes of each space group's standard setting. Each crystal was relaxed beforehand in r²SCAN+rVV10 in VASP. The learned potential PET-MAD ranked its faces and endings, and with D3 chose the arrangement, and but for magnetic metals and some other magnets set the film's thinning and inner displacements and each slab's far face, which DFT holds as they are. r²SCAN+rVV10 in our DFT code (PAW, 480 eV, dipole correction) relaxed up to 6 Å on each side of the interface, and the same atoms of each slab alone, for up to three pairs of endings. The values are those of the pair with the highest work of separation less the cost of its two cuts, which is the potential's less what the bare slabs gain in DFT. Band edges are those of the unstrained bulk crystals in HSE06, plus any spin–orbit shift from r²SCAN in VASP, lined up by the atoms' potentials in each slab's middle, and followed to the interface along any field there.", "check_against_measurements": {"summary": "The barriers were compared with published measurements on 249 pairs, whatever face was measured and with a pair's two barriers related by its measured gap, and were 0.45 eV off for electrons and 0.53 for holes (root mean square), with the largest misses on wide gaps. Their differences between two substrates under one metal beat predicting none, though for electrons only narrowly without the gaps of over 5 eV, but those between two metals on one substrate didn't: they were 0.44 eV off against 0.38, though 70% of those measured at 0.2 eV or more had the right sign. The works were compared with those of 62 pairs, mostly from liquid drops on ceramics or glass and then raised by 28% (the median by which the solid metals' calculated surface energies exceed their liquids' measured surface tensions), and were 0.76 J/m² too high on average, most of all on nitrides, SiC and diamond, and their differences were worse than predicting none (1.04 against 0.54 J/m²). The dipole is unchecked. Where two metals' barriers were calculated to differ by 0.65 eV or more, the measured difference was typically a third of that, so a ranking of metals is the calculation's, and may not hold in real contacts. The 25 electron barriers that were calculated at 0.6 eV or less, with 1.5 eV or more for holes, were 0.5 eV too low on average. About a fifth of the library was added after this comparison: most of its magnets, ordered alloys and semimetals, every crystal of over 24 atoms, and those with Pr, Nd or a noble gas. Eleven electron barriers with those metals, seven of them Cr's, were then 0.77 eV off, or 0.43 without Cr on BN, which was 2.2 eV too low. Three more were stopped unfinished.", "properties": {"electron barrier": {"bar": "missed, with an error in a change of substrate of 0.63 eV, against a bar of 0.40 and 1.31 for predicting no change", "least_change_taken_as_resolved": "0.65 eV"}, "hole barrier": {"bar": "missed, with an error in a change of substrate of 0.80 eV, against a bar of 0.40 and 1.71 for predicting no change", "least_change_taken_as_resolved": "0.8 eV"}}, "failed": {"a barrier's change between two metals on one substrate": "an error of 0.44 eV, against a bar of 0.40 and 0.38 for predicting no change", "work of separation": "an error in a change of 1.04 J/m², against a bar of 0.45 and 0.54 for predicting no change"}}, "warnings": ["Only those faces of In₂Se₃ that have small cells were tried, so it may have one of lower energy.", "Nothing tests how far the two crystals would react in time, or whether this interface could be grown. Other faces, endings or oxygen contents can give very different values."], "caution": "Some of these results are doubtful; see the notes after them.", "substrate": {"formula": "In2Se3", "space_group": "P6_1", "lattice_lengths_A": [7.203, 7.203, 19.316], "face": "(10-10)", "cells_in_the_ending": 1, "outer_planes_before_relaxing": "In₂Se₄, In₂Se₂ at 0.4 Å, Se₃ at 2.0 Å, In₄Se at 2.3 Å", "on_the_relaxed_bare_face": "each element's outermost atom lies at a depth of 0.0 Å for Se and 1.0 Å for In", "hse06_gap_eV": 1.86, "r2scan_rvv10_gap_without_spin_orbit_coupling_eV": 1.48, "spin_orbit_coupling_included": true, "bare_ionisation_energy_eV": 6.34, "bare_electron_affinity_eV": 4.48}, "film": {"formula": "W", "space_group": "Im-3m", "lattice_lengths_A": [3.159, 3.159, 3.159], "face": "(110)", "cells_in_the_ending": 1, "outer_planes_before_relaxing": "W, W at 2.2 Å", "note": "The lattice lengths are the unstrained crystal's, and the bare levels the strained film's.", "bare_work_function_eV": 4.88}, "fit": "19 cells of W(110) on 1 of In₂Se₃(10-10), with [3-3-1] along [1-210], in 139.1 Å² and 234 atoms; the film is strained by +4.6% and −0.8% in the plane and −1.2% along its normal", "values": {"electron_barrier_eV": 0.15, "hole_barrier_eV": 1.72, "work_of_separation_J_per_m2": 2.31, "shortest_distance_across_A": 2.51, "interface_dipole_eV": 0.25}, "standard_errors": {"electron_barrier_eV": 0.2, "hole_barrier_eV": 0.2, "interface_dipole_eV": 0.2}, "definitions": {"electron_barrier_eV": "The substrate's conduction edge less the Fermi level.", "hole_barrier_eV": "The Fermi level less the substrate's valence edge.", "work_of_separation_J_per_m2": "The energy to part the interface into two relaxed slabs, with the film still strained.", "shortest_distance_across_A": "The shortest distance between an atom of the substrate and one of the film.", "interface_dipole_eV": "How far joining raises the film's levels against the substrate's, from where a common vacuum level puts them.", "standard_errors": "Rough allowances for tied endings, a field in a slab, charge in r²SCAN's bands or a semimetal's gap on the k-mesh. They aren't statistical, and leave out the method's own error."}, "search": ["the learned potential PET-MAD, with D3's dispersion, relaxed 32 placings of 2 pairs of endings, and has a work of separation of 2.27 J/m² for this one", "In₂Se₃ ends, before relaxing and in one cell of its face, in In₂Se₄, In₂Se₂ at 0.4 Å, Se₃ at 2.0 Å, In₄Se at 2.3 Å"], "other_endings": ["in the same DFT with In₂Se₃ ending in Se₂, In₂Se at 0.5 Å, In₂Se₂ at 2.3 Å, In₂Se₄ at 2.6 Å (the cut goes through a plane of Se₃, and leaves it partly filled, with Se₂), which ranks 0.41 J/m² behind: electron barrier 0.81 eV, hole barrier 1.06 eV, dipole +0.04 eV and work of separation 1.92 J/m², with a bare ionisation energy of 5.92 eV for In₂Se₃ and W–Se nearest across (its joined cell's furthest atom, of Se, moved 3.04 Å; less sure, for a rearranged joined cell and the start of a reaction or of mixing)"], "bonding": "shortest distance across 2.51 Å (W–Se, the film's atom first); contacts within 1.17 times their covalent radii and 0.7 Å of both atoms' shortest: W–Se 12.9 per nm² at 2.51–2.69 Å, W–In 8.6 per nm² at 2.75–3.06 Å", "structure": {"cell_A": [[7.203, 0.0, 0.0], [0.0, 19.316, 0.0], [0.0, 0.0, 50.4]], "symbols": "Se Se Se In Se In In In Se Se Se Se Se In In In In Se Se Se Se Se In In In Se In Se Se Se Se Se Se In Se In In In Se Se Se Se Se In In In In Se Se Se Se Se In In In Se In Se Se Se Se Se Se In Se In In In Se Se Se Se Se In In In In Se Se Se Se Se In In In Se In Se Se Se Se Se Se In Se In In In Se Se Se Se Se In In In In Se Se Se Se Se In In In Se In Se Se Se W W W W W W W W W W W W W W W W W W W W W W W W W W W W W W W W W W W W W W W W W W W W W W W W W W W W W W W W W W W W W W W W W W W W W W W W W W W W W W W W W W W W W W W W W W W W W W W W W W W W W W W W W W W W W W W W W W", "substrate_atoms": 120, "positions_from_the_learned_potential_A": [[2.48, 18.68, 7.27], [4.63, 10.37, 7.13], [2.42, 6.29, 7.14], [2.98, 3.97, 7.79], [5.3, 15.63, 7.42], [4.66, 0.6, 7.87], [4.36, 12.81, 7.84], [2.75, 16.02, 7.96], [5.07, 2.86, 6.86], [2.02, 13.69, 7.27], [5.8, 6.84, 9.04], [1.23, 9.59, 9.22], [1.25, 2.77, 9.28], [1.19, 6.95, 9.3], [5.76, 9.68, 9.3], [1.43, 19.25, 9.67], [6.25, 16.29, 9.68], [6.12, 12.7, 9.8], [5.99, 19.05, 9.83], [1.54, 16.51, 10.24], [5.13, 3.63, 11.23], [2.16, 12.81, 11.41], [4.76, 6.54, 11.41], [2.56, 3.28, 11.52], [2.27, 10.16, 11.52], [2.17, 6.09, 11.56], [4.66, 13.39, 11.73], [4.6, 16.05, 11.67], [2.92, 0.42, 11.75], [4.71, 9.37, 11.73], [6.08, 18.99, 13.5], [0.73, 10.05, 13.61], [6.27, 6.39, 13.62], [6.08, 3.75, 13.64], [1.41, 15.77, 13.66], [1.29, 0.53, 13.74], [1.05, 12.89, 13.81], [6.03, 16.11, 13.88], [1.4, 3.17, 13.89], [5.69, 13.27, 14.06], [2.24, 6.83, 15.32], [4.87, 9.61, 15.51], [4.67, 2.9, 15.61], [4.79, 6.97, 15.68], [2.23, 9.67, 15.71], [4.98, 0.01, 15.85], [2.41, 16.63, 15.87], [2.53, 12.55, 15.94], [2.33, 19.27, 16.05], [4.96, 16.49, 16.23], [1.51, 3.61, 17.49], [5.8, 12.83, 17.66], [1.17, 6.45, 17.67], [6.15, 3.23, 17.74], [5.92, 10.19, 17.81], [5.79, 6.12, 17.89], [1.12, 13.41, 17.91], [0.93, 16.05, 17.93], [6.48, 0.39, 17.94], [1.12, 9.34, 18.05], [2.48, 18.99, 19.74], [4.33, 10.05, 19.85], [2.67, 6.39, 19.86], [2.48, 3.75, 19.88], [5.01, 15.77, 19.9], [4.89, 0.53, 19.98], [4.65, 12.89, 20.05], [2.43, 16.11, 20.12], [5.0, 3.17, 20.13], [2.09, 13.27, 20.3], [5.84, 6.83, 21.56], [1.27, 9.61, 21.74], [1.07, 2.9, 21.85], [1.19, 6.97, 21.92], [5.83, 9.67, 21.94], [1.38, 0.01, 22.08], [6.01, 16.63, 22.11], [6.14, 12.55, 22.18], [5.93, 19.27, 22.28], [1.36, 16.49, 22.47], [5.12, 3.61, 23.73], [2.2, 12.83, 23.9], [4.77, 6.45, 23.91], [2.55, 3.23, 23.98], [2.31, 10.19, 24.05], [2.19, 6.12, 24.13], [4.72, 13.41, 24.15], [4.53, 16.05, 24.17], [2.87, 0.39, 24.18], [4.73, 9.34, 24.29], [6.06, 19.02, 25.84], [0.77, 10.01, 26.09], [6.29, 6.35, 26.15], [6.13, 3.7, 26.1], [1.41, 15.84, 26.11], [1.27, 0.52, 26.21], [0.97, 12.92, 26.19], [6.05, 16.16, 26.27], [1.45, 3.16, 26.42], [5.65, 13.29, 26.57], [2.39, 7.07, 27.91], [5.18, 9.88, 27.89], [4.92, 2.73, 28.19], [4.99, 7.24, 28.2], [2.53, 9.97, 27.97], [4.82, 19.25, 28.12], [2.28, 16.59, 28.41], [2.39, 12.78, 28.35], [2.18, 19.25, 28.6], [4.88, 16.52, 28.55], [2.58, 3.64, 30.69], [4.47, 13.95, 30.72], [2.0, 6.77, 30.4], [6.5, 2.87, 30.26], [5.56, 10.69, 30.33], [5.72, 6.09, 30.58], [0.66, 12.86, 30.31], [0.76, 16.09, 30.62], [5.88, 19.02, 30.68], [2.21, 10.0, 30.73], [3.86, 0.74, 43.54], [4.24, 18.54, 41.42], [3.86, 0.75, 39.21], [4.24, 18.54, 37.0], [3.88, 0.74, 34.82], [4.21, 18.54, 32.63], [5.75, 2.78, 43.54], [6.13, 1.25, 41.42], [5.75, 2.78, 39.21], [6.14, 1.26, 37.0], [5.76, 2.8, 34.81], [6.15, 1.27, 32.65], [6.51, 19.04, 43.54], [6.89, 17.52, 41.42], [6.51, 19.05, 39.21], [6.9, 17.52, 37.0], [6.51, 19.05, 34.79], [6.89, 17.51, 32.54], [1.2, 1.76, 43.54], [1.58, 0.24, 41.42], [1.2, 1.76, 39.21], [1.58, 0.24, 37.0], [1.22, 1.76, 34.78], [1.66, 0.25, 32.68], [3.1, 3.79, 43.54], [3.48, 2.27, 41.42], [3.1, 3.8, 39.21], [3.48, 2.27, 37.01], [3.1, 3.78, 34.8], [3.52, 2.27, 32.63], [4.99, 5.83, 43.54], [5.37, 4.3, 41.42], [4.99, 5.83, 39.21], [5.37, 4.3, 37.0], [4.99, 5.83, 34.78], [5.36, 4.33, 32.62], [0.44, 4.81, 43.54], [0.83, 3.29, 41.42], [0.44, 4.81, 39.21], [0.83, 3.29, 37.0], [0.44, 4.81, 34.79], [0.8, 3.26, 32.58], [2.34, 6.84, 43.54], [2.72, 5.32, 41.42], [2.34, 6.85, 39.21], [2.72, 5.32, 37.01], [2.34, 6.84, 34.85], [2.7, 5.29, 32.67], [4.23, 8.88, 43.54], [4.62, 7.35, 41.42], [4.24, 8.88, 39.21], [4.62, 7.35, 37.01], [4.22, 8.87, 34.82], [4.58, 7.31, 32.59], [6.13, 10.91, 43.54], [6.51, 9.39, 41.42], [6.13, 10.91, 39.21], [6.51, 9.39, 37.01], [6.13, 10.91, 34.8], [6.46, 9.35, 32.7], [6.89, 7.86, 43.54], [0.07, 6.34, 41.42], [6.89, 7.86, 39.21], [0.06, 6.33, 37.01], [6.88, 7.85, 34.81], [0.09, 6.37, 32.62], [1.58, 9.89, 43.54], [1.96, 8.37, 41.42], [1.58, 9.9, 39.21], [1.96, 8.37, 37.02], [1.59, 9.9, 34.83], [1.94, 8.37, 32.67], [3.48, 11.93, 43.54], [3.86, 10.4, 41.42], [3.48, 11.93, 39.21], [3.86, 10.4, 37.01], [3.49, 11.93, 34.79], [3.9, 10.38, 32.65], [5.37, 13.96, 43.54], [5.75, 12.44, 41.42], [5.37, 13.96, 39.21], [5.75, 12.44, 37.0], [5.38, 13.97, 34.76], [5.78, 12.49, 32.49], [0.82, 12.94, 43.54], [1.2, 11.42, 41.42], [0.82, 12.95, 39.21], [1.2, 11.43, 37.01], [0.8, 12.94, 34.82], [1.2, 11.36, 32.66], [2.72, 14.98, 43.54], [3.1, 13.45, 41.42], [2.72, 14.98, 39.21], [3.1, 13.46, 37.0], [2.73, 14.98, 34.79], [2.99, 13.42, 32.66], [4.61, 17.01, 43.54], [5.0, 15.49, 41.42], [4.62, 17.01, 39.21], [5.0, 15.49, 37.0], [4.63, 17.03, 34.81], [5.0, 15.53, 32.64], [0.06, 15.99, 43.54], [0.45, 14.47, 41.42], [0.07, 16.0, 39.21], [0.44, 14.47, 37.0], [0.08, 16.01, 34.8], [0.5, 14.49, 32.64], [1.96, 18.03, 43.54], [2.34, 16.5, 41.42], [1.96, 18.03, 39.21], [2.34, 16.5, 37.0], [1.96, 18.04, 34.77], [2.41, 16.54, 32.63]], "relaxed_positions_A": [[2.48, 18.68, 7.27], [4.63, 10.37, 7.13], [2.42, 6.29, 7.14], [2.98, 3.97, 7.79], [5.3, 15.63, 7.42], [4.66, 0.6, 7.87], [4.36, 12.81, 7.84], [2.75, 16.02, 7.96], [5.07, 2.86, 6.86], [2.02, 13.69, 7.27], [5.8, 6.84, 9.04], [1.23, 9.59, 9.22], [1.25, 2.77, 9.28], [1.19, 6.95, 9.3], [5.76, 9.68, 9.3], [1.43, 19.25, 9.67], [6.25, 16.29, 9.68], [6.12, 12.7, 9.8], [5.99, 19.05, 9.83], [1.54, 16.51, 10.24], [5.13, 3.63, 11.23], [2.16, 12.81, 11.41], [4.76, 6.54, 11.41], [2.56, 3.28, 11.52], [2.27, 10.16, 11.52], [2.17, 6.09, 11.56], [4.66, 13.39, 11.73], [4.6, 16.05, 11.67], [2.92, 0.42, 11.75], [4.71, 9.37, 11.73], [6.08, 18.99, 13.5], [0.73, 10.05, 13.61], [6.27, 6.39, 13.62], [6.08, 3.75, 13.64], [1.41, 15.77, 13.66], [1.29, 0.53, 13.74], [1.05, 12.89, 13.81], [6.03, 16.11, 13.88], [1.4, 3.17, 13.89], [5.69, 13.27, 14.06], [2.24, 6.83, 15.32], [4.87, 9.61, 15.51], [4.67, 2.9, 15.61], [4.79, 6.97, 15.68], [2.23, 9.67, 15.71], [4.98, 0.01, 15.85], [2.41, 16.63, 15.87], [2.53, 12.55, 15.94], [2.33, 19.27, 16.05], [4.96, 16.49, 16.23], [1.51, 3.61, 17.49], [5.8, 12.83, 17.66], [1.17, 6.45, 17.67], [6.15, 3.23, 17.74], [5.92, 10.19, 17.81], [5.79, 6.12, 17.89], [1.12, 13.41, 17.91], [0.93, 16.05, 17.93], [6.48, 0.39, 17.94], [1.12, 9.34, 18.05], [2.48, 18.99, 19.74], [4.33, 10.05, 19.85], [2.67, 6.39, 19.86], [2.48, 3.75, 19.88], [5.01, 15.77, 19.9], [4.89, 0.53, 19.98], [4.65, 12.89, 20.05], [2.43, 16.11, 20.12], [5.0, 3.17, 20.13], [2.09, 13.27, 20.3], [5.84, 6.83, 21.56], [1.27, 9.61, 21.74], [1.07, 2.9, 21.85], [1.19, 6.97, 21.92], [5.83, 9.67, 21.94], [1.38, 0.01, 22.08], [6.01, 16.63, 22.11], [6.14, 12.55, 22.18], [5.93, 19.27, 22.28], [1.36, 16.49, 22.47], [5.12, 3.61, 23.73], [2.2, 12.83, 23.9], [4.77, 6.45, 23.91], [2.55, 3.23, 23.98], [2.31, 10.19, 24.05], [2.19, 6.12, 24.13], [4.72, 13.41, 24.15], [4.53, 16.05, 24.17], [2.87, 0.39, 24.18], [4.73, 9.34, 24.29], [6.06, 19.05, 25.83], [0.77, 10.04, 26.08], [6.27, 6.35, 26.11], [6.13, 3.71, 26.12], [1.44, 15.84, 26.11], [1.28, 0.51, 26.24], [0.96, 12.95, 26.2], [6.09, 16.19, 26.25], [1.46, 3.16, 26.4], [5.64, 13.29, 26.55], [2.35, 7.09, 27.95], [5.18, 9.87, 27.92], [4.91, 2.72, 28.19], [4.98, 7.22, 28.23], [2.53, 9.97, 28.01], [4.82, 19.23, 28.15], [2.33, 16.5, 28.49], [2.33, 12.81, 28.37], [2.18, 19.21, 28.6], [4.96, 16.52, 28.54], [2.48, 3.6, 30.68], [4.49, 13.97, 30.73], [2.04, 6.8, 30.45], [6.3, 2.86, 30.38], [5.55, 10.64, 30.38], [5.72, 6.08, 30.63], [0.68, 12.89, 30.38], [0.69, 16.09, 30.65], [5.85, 19.03, 30.72], [2.24, 9.99, 30.74], [3.86, 0.75, 43.56], [4.24, 18.54, 41.45], [3.86, 0.75, 39.24], [4.23, 18.54, 37.02], [3.88, 0.75, 34.83], [4.19, 18.54, 32.64], [5.76, 2.78, 43.56], [6.14, 1.26, 41.45], [5.76, 2.78, 39.24], [6.15, 1.26, 37.03], [5.76, 2.8, 34.83], [6.16, 1.26, 32.7], [6.51, 19.05, 43.56], [6.89, 17.52, 41.45], [6.51, 19.05, 39.24], [6.9, 17.52, 37.03], [6.52, 19.05, 34.82], [6.88, 17.52, 32.58], [1.21, 1.76, 43.56], [1.59, 0.24, 41.45], [1.21, 1.77, 39.24], [1.58, 0.24, 37.03], [1.23, 1.76, 34.81], [1.7, 0.26, 32.68], [3.1, 3.8, 43.56], [3.48, 2.27, 41.45], [3.1, 3.8, 39.24], [3.49, 2.27, 37.03], [3.11, 3.78, 34.81], [3.48, 2.28, 32.62], [5.0, 5.83, 43.56], [5.38, 4.31, 41.45], [5.0, 5.83, 39.24], [5.37, 4.3, 37.03], [4.99, 5.84, 34.81], [5.42, 4.35, 32.65], [0.45, 4.81, 43.56], [0.83, 3.29, 41.45], [0.45, 4.82, 39.24], [0.83, 3.29, 37.02], [0.45, 4.81, 34.82], [0.8, 3.26, 32.64], [2.34, 6.85, 43.56], [2.72, 5.32, 41.45], [2.34, 6.85, 39.24], [2.73, 5.32, 37.03], [2.34, 6.85, 34.86], [2.68, 5.29, 32.67], [4.24, 8.88, 43.56], [4.62, 7.36, 41.45], [4.24, 8.88, 39.24], [4.62, 7.36, 37.04], [4.22, 8.88, 34.85], [4.61, 7.31, 32.62], [6.13, 10.91, 43.56], [6.52, 9.39, 41.45], [6.14, 10.92, 39.24], [6.52, 9.4, 37.04], [6.14, 10.91, 34.81], [6.47, 9.33, 32.73], [6.89, 7.86, 43.56], [0.07, 6.34, 41.45], [6.89, 7.87, 39.24], [0.06, 6.33, 37.03], [6.88, 7.86, 34.84], [0.11, 6.38, 32.65], [1.58, 9.9, 43.56], [1.97, 8.37, 41.45], [1.59, 9.9, 39.24], [1.96, 8.37, 37.05], [1.59, 9.9, 34.85], [1.95, 8.39, 32.71], [3.48, 11.93, 43.56], [3.86, 10.41, 41.45], [3.48, 11.93, 39.24], [3.86, 10.41, 37.03], [3.48, 11.94, 34.82], [3.91, 10.41, 32.67], [5.38, 13.96, 43.56], [5.76, 12.44, 41.45], [5.38, 13.97, 39.24], [5.75, 12.45, 37.02], [5.37, 13.97, 34.78], [5.75, 12.46, 32.53], [0.83, 12.95, 43.56], [1.21, 11.42, 41.45], [0.83, 12.95, 39.24], [1.21, 11.43, 37.03], [0.8, 12.94, 34.84], [1.21, 11.37, 32.66], [2.72, 14.98, 43.56], [3.1, 13.46, 41.45], [2.72, 14.98, 39.24], [3.1, 13.46, 37.02], [2.72, 15.0, 34.8], [3.02, 13.43, 32.69], [4.62, 17.01, 43.56], [5.0, 15.49, 41.45], [4.62, 17.02, 39.24], [5.0, 15.49, 37.03], [4.63, 17.03, 34.82], [4.96, 15.52, 32.64], [0.07, 16.0, 43.56], [0.45, 14.47, 41.45], [0.07, 16.0, 39.24], [0.44, 14.48, 37.02], [0.07, 16.01, 34.82], [0.48, 14.51, 32.68], [1.96, 18.03, 43.56], [2.35, 16.51, 41.45], [1.97, 18.03, 39.24], [2.35, 16.51, 37.03], [1.97, 18.03, 34.79], [2.39, 16.55, 32.62]], "largest_force_eV_per_A": 0.06}, "notes_on_the_results": {"known_limit": "Against measurements of liquid metals on crystals with a gap, this method's works of separation did worse than predicting no change. They are those of ideal, clean faces, and can be many times the measured ones, above all on diamond, SiC and nitrides. ", "warnings": ["The Fermi level has reached r²SCAN's own conduction band, whose carriers hold it back, so the barriers are less sure. The edges are read just behind the relaxed atoms.", "The joined cell has rearranged, moving an atom of Se in In₂Se₃ by 1.8 Å, and another search could end elsewhere.", "The crystals have begun to react or mix, and the values include that. These atoms have lost at least half of their shortest bonds to their own crystal, and are bonded to the other: 2 Se of In₂Se₃ (from In to W) and 1 In of In₂Se₃ (from Se to W)."]}, "run_times": ["structure search with the learned potential PET-MAD and D3 (234 atoms): 442 s on 16 vCPUs (Intel Xeon).", "r²SCAN+rVV10 potentials and edges of a bulk crystal in our DFT code (30 atoms): 32 s on 16 vCPUs (AMD EPYC).", "HSE06 band edges of a bulk crystal in our DFT code (30 atoms): 81 s on 60 vCPUs (Intel Xeon).", "r²SCAN+rVV10 relaxation of a slab in our DFT code, 6 runs (114 to 234 atoms): 51 to 5,334 s each on 16 vCPUs (Intel Xeon).", "r²SCAN+rVV10 single point of a slab in our DFT code, 2 runs (234 atoms): 621 to 717 s each on 60 vCPUs (AMD EPYC, Intel Xeon).", "r²SCAN+rVV10 single point of a slab in our DFT code, 4 runs (114 to 120 atoms): 53 to 673 s each on 16 vCPUs (Intel Xeon)."]}